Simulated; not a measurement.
{"formula": "Sc2Au17", "space_group": "R-3m", "property": "Bader charges", "method": {"name": "r²SCAN, with Bader's analysis of the density", "program": "our DFT code", "known_error": "In our tests on over 100 crystals, our DFT code's and VASP's mean charges of an element differed by 0.01 e in the median, and by about 0.3 e at most, in perchlorates, where our DFT code's match a calculation with all the electrons."}, "notes": ["Sites are numbered by element in the order of the structure's list, and are given only where an element's atoms differ by 0.05 e or more.", "A Bader charge is not an oxidation state: in a salt it's usually smaller, and in an alloy it also counts how the atoms share the space.", "Our own script averages the atoms' charges, and gives any maximum of the density on a bond between two like atoms of a non-metal or metalloid to those atoms.", "Electrons between the atoms, as in an electride, count as an atom's unless the density has a maximum there.", "The values leave out spin–orbit coupling."], "caution": "The crystal's structure or ground state is in some doubt; see the notes after the results.", "structure": {"cell": {"a": 9.491, "c": 14.165}, "sites": [["Sc", "6c", 0, 0, 0.387], ["Au", "6c", 0, 0, 0.1019], ["Au", "9d", 0.5, 0, 0.5], ["Au", "18f", 0.344, 0, 0], ["Au", "18h", 0.1642, 0.8358, 0.505]], "relaxed_in": "r²SCAN", "starting_structure": "a guess, made by putting other elements into a known structure and scaling its cell"}, "values": {"mean_charges_e": {"Sc": 1.63, "Au": -0.19}, "charges_of_unlike_sites_e": {"Au1": -0.1, "Au2": -0.06, "Au3": -0.25, "Au4": -0.23}, "mean_basin_volumes_Å3": {"Sc": 13.7, "Au": 20.1}}, "ground_state": {"method": "r²SCAN", "program": "our DFT code", "energy_above_hull_meV_per_atom": 195, "magnetic_order": "ferromagnetic", "kind_of_order_is_decided_in_this_method": false}, "notes_on_the_results": {"notes": ["The remaining notes are on the crystal's structure and ground state.", "The crystal's relaxation moved far from the starting structure.", "The magnetic order is undecided, since the lowest states are too close to rank with confidence. DFT often gives a metal weak moments that the real one lacks, so this one's may not be real."]}, "run_times": {"this_property": ["Our DFT code, r²SCAN single point with Bader charges (38 atoms, 162 k-points, spin-polarised): 7.1 min on 16 vCPUs (Intel Xeon)."]}}